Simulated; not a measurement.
{"property": "wetting of a surface by a metal: the energies of its first pseudomorphic layers", "metal": "Au", "substrate": "Ir(111)", "series": ["Whole layers on Ir(111), by the metal", "Whole layers of Au, by the substrate"], "slab": "The slab was cut from the bulk crystal, and its lowest 2 atoms are held. Its cell has 8 atoms.", "method": "Plane-wave PAW DFT, with a dipole correction, a 18×18 k-mesh and 0.15 eV of Gaussian smearing, from which the energies are extrapolated to none. r²SCAN+rVV10 (cutoff 570 eV) chose the structures. PBEsol (420 eV), rev-vdW-DF2 (420 eV) and RPBE (420 eV) relaxed those again wherever they give a value, with no wider search. Each of these has its own lattice constant. In the DFT code each final energy had a search for lower electronic states with collinear spins, which doesn't try every magnetic order. There is no spin–orbit, zero-point or thermal term, and no vibrations were calculated. The free atom is in each method's lowest state, which needn't be the real atom's.", "search": "Each layer has one atom in the face's smallest cell. It was relaxed from each deep hollow of the best stack so far. Each method then relaxed the best again from a shifted start with no symmetry, while the other places may be saddles. The buried layer began as the first, with its atom and the substrate's top one swapped. The face's smallest cell allows nothing with a longer period, such as a slightly denser or looser layer, a dislocation, a ripple, or an alloy or antiferromagnetic order within a layer, any of which could lie lower. The clean face is unreconstructed too, which favours wetting where the real one reconstructs.", "definitions": "A layer's energy is the best stack's with it less the best without it, for each atom, over the unstrained bulk metal. If the first is negative, a whole layer is lower than large islands on this bare surface, so the metal wets it in equilibrium. If it's positive, this pseudomorphic layer alone doesn't wet.", "known_errors": "This method missed our own mark against measurements. In r²SCAN+rVV10 the first layer's sign gave the observed growth in 29 of 35 pairs, and wrongly said 'wets' in 1 and 'does not wet' in 5, while guessing that metals alone are wetted gets 29. Most of the latter misses are cobalt's. Real growth needn't be in equilibrium, and no nitride or carbide was among those pairs. On twelve of their own faces, metals' layers, which should be zero, were within 0.04 eV of it (about 1% of their cohesive energies). The smallest cell can hold a layer that isn't stable. Growing a stack layer by layer can miss a lower one. ", "layers'_energies_over_the_bulk_metal_eV": {"layer 1": {"r²SCAN+rVV10": -0.27, "PBEsol": -0.3, "rev-vdW-DF2": -0.27, "RPBE": -0.23}, "layer 2": {"r²SCAN+rVV10": 0.02, "PBEsol": 0.03, "rev-vdW-DF2": 0.03, "RPBE": 0.04}, "layer 3": {"r²SCAN+rVV10": 0.1, "PBEsol": 0.1, "rev-vdW-DF2": 0.1, "RPBE": 0.11}}, "agreement_on_the_sign": {"layer 1": "all 4 methods agree", "layer 2": "too close to tell, as a value is within 0.04 eV of zero", "layer 3": "all 4 methods agree"}, "first_layer's_change_of_the_surface_energy_J_per_m2": {"r²SCAN+rVV10": -0.68, "PBEsol": -0.75, "rev-vdW-DF2": -0.67, "RPBE": -0.58}, "first_layer's_binding_against_free_atoms_eV": {"r²SCAN+rVV10": 4.09, "PBEsol": 4.03, "rev-vdW-DF2": 3.64, "RPBE": 2.69}, "first_layer_buried_under_the_substrate's_top_layer_over_lying_on_it_eV": {"r²SCAN+rVV10": 1.1, "PBEsol": 1.11, "rev-vdW-DF2": 1.07, "RPBE": 1.07}, "free_atom's_unpaired_electrons": {"r²SCAN+rVV10": 1.0, "PBEsol": 1.0, "rev-vdW-DF2": 1.0, "RPBE": 1.0}, "bulk_metal_cohesive_energy_eV": {"r²SCAN+rVV10": 3.82, "PBEsol": 3.73, "rev-vdW-DF2": 3.37, "RPBE": 2.46}, "in_r²SCAN+rVV10": {"surface_cell_ang": [[2.711, 0.0], [1.356, 2.348]], "bulk_metal": "fcc, with a = 4.101 Å", "principal_strains_of_the_layers_percent": {"against its own fcc (111)": [-6.5, -6.5]}, "clean_slab": {"work_function_eV": 5.63}, "with 1 layer": {"neighbours_beneath_from_the_first_layer_up": ["3 Ir at 2.92 Å, and straight above Ir at a depth of 6.83 Å"], "top_layer's_other_places_over_this_one_eV": {"2 Ir at 2.94 Å and 1 Ir at 2.95 Å, and straight above Ir at a depth of 4.66 Å": 0.05}, "bader_charges_from_the_first_layer_up_e": [-0.05], "Hirshfeld_moments_from_the_first_layer_up_muB": [0.0], "top_layer's_d_band_centre_within_-10_to_8_eV_of_the_Fermi_level_eV": -4.02, "work_function_eV": 5.46, "atoms_ang": ["Ir 1.356 0.783 2.000", "Ir 2.711 1.565 4.214", "Ir 0.001 0.001 6.406", "Ir 1.358 0.784 8.628", "Ir 2.714 1.567 10.841", "Ir 0.004 0.002 13.061", "Ir 1.360 0.785 15.269", "Ir 2.715 1.568 17.430", "Au 4.068 2.349 19.892"]}, "with 2 layers": {"neighbours_beneath_from_the_first_layer_up": ["2 Ir at 2.89 Å and 1 Ir at 2.90 Å, and straight above Ir at a depth of 6.80 Å", "1 Au at 3.08 Å and 2 Au at 3.09 Å, and straight above Ir at a depth of 7.25 Å"], "top_layer's_other_places_over_this_one_eV": {"1 Au at 3.09 Å and 2 Au at 3.10 Å, and straight above Ir at a depth of 5.11 Å": 0.0}, "bader_charges_from_the_first_layer_up_e": [-0.02, -0.02], "Hirshfeld_moments_from_the_first_layer_up_muB": [0.0, 0.0], "top_layer's_d_band_centre_within_-10_to_8_eV_of_the_Fermi_level_eV": -3.92, "work_function_eV": 5.45, "atoms_ang": ["Ir 1.356 0.783 2.000", "Ir 2.711 1.565 4.214", "Ir 0.000 0.000 6.406", "Ir 1.355 0.783 8.629", "Ir 2.711 1.565 10.841", "Ir 0.000 0.000 13.061", "Ir 1.355 0.783 15.273", "Ir 2.711 1.566 17.432", "Au 4.068 2.352 19.866", "Au 5.427 3.148 22.526"]}, "with 3 layers": {"neighbours_beneath_from_the_first_layer_up": ["3 Ir at 2.89 Å, and straight above Ir at a depth of 6.81 Å", "1 Au at 3.00 Å, 1 Au at 3.02 Å and 1 Au at 3.04 Å, and straight above Ir at a depth of 7.17 Å", "1 Au at 3.11 Å, 1 Au at 3.12 Å and 1 Au at 3.14 Å, and straight above Au at a depth of 5.28 Å"], "top_layer's_other_places_over_this_one_eV": {"1 Au at 3.12 Å, 1 Au at 3.13 Å and 1 Au at 3.14 Å, and straight above Ir at a depth of 7.72 Å": 0.0}, "bader_charges_from_the_first_layer_up_e": [-0.02, 0.0, -0.02], "Hirshfeld_moments_from_the_first_layer_up_muB": [0.0, 0.0, 0.0], "top_layer's_d_band_centre_within_-10_to_8_eV_of_the_Fermi_level_eV": -3.77, "work_function_eV": 5.54, "atoms_ang": ["Ir 1.356 0.783 2.000", "Ir 2.711 1.565 4.214", "Ir 0.000 0.000 6.408", "Ir 1.356 0.783 8.631", "Ir 2.711 1.566 10.843", "Ir 0.000 0.002 13.063", "Ir 1.356 0.784 15.276", "Ir 2.712 1.567 17.438", "Au 4.070 2.356 19.868", "Au 5.447 3.173 22.448", "Au 8.169 4.762 25.153"]}, "with the buried layer": {"top_atoms_ang": ["Ir -0.001 0.000 13.062", "Ir 1.354 0.782 15.224", "Au 2.710 1.565 17.628", "Ir 4.066 2.348 20.021"]}}, "run_times": ["r²SCAN+rVV10 relaxation of a bulk metal in the DFT code, 2 runs (1 atoms): 11 to 12 s each on 8 vCPUs (AMD EPYC).", "r²SCAN+rVV10 relaxation of a clean slab (8 atoms): 131 s on 16 vCPUs (AMD EPYC).", "r²SCAN+rVV10 relaxation of whole layers, with the search for lower states, in the DFT code, 9 runs (9 to 11 atoms): 238 to 1,228 s each on 8 vCPUs (AMD EPYC).", "r²SCAN+rVV10 relaxation of whole layers from a shifted start, with no symmetry, in the DFT code, 4 runs (9 to 11 atoms): 78 to 317 s each on 8 vCPUs (AMD EPYC).", "PBEsol relaxation of a bulk metal in the DFT code, 2 runs (1 atoms): 7 to 8 s each on 8 vCPUs (AMD EPYC).", "PBEsol relaxation of a clean slab (8 atoms): 6 s on 16 vCPUs (AMD EPYC).", "PBEsol relaxation of whole layers, with the search for lower states, in the DFT code, 4 runs (9 to 11 atoms): 86 to 229 s each on 8 vCPUs (AMD EPYC).", "PBEsol relaxation of whole layers from a shifted start, with no symmetry, in the DFT code, 4 runs (9 to 11 atoms): 51 to 190 s each on 8 vCPUs (AMD EPYC).", "rev-vdW-DF2 relaxation of a bulk metal in the DFT code, 2 runs (1 atoms): 7 s each on 8 vCPUs (AMD EPYC).", "rev-vdW-DF2 relaxation of a clean slab (8 atoms): 7 s on 16 vCPUs (AMD EPYC).", "rev-vdW-DF2 relaxation of whole layers, with the search for lower states, in the DFT code, 4 runs (9 to 11 atoms): 114 to 248 s each on 8 vCPUs (AMD EPYC).", "rev-vdW-DF2 relaxation of whole layers from a shifted start, with no symmetry, in the DFT code, 4 runs (9 to 11 atoms): 36 to 216 s each on 8 vCPUs (AMD EPYC, Intel Xeon).", "RPBE relaxation of a bulk metal in the DFT code, 2 runs (1 atoms): 7 to 9 s each on 8 vCPUs (AMD EPYC).", "RPBE relaxation of a clean slab (8 atoms): 6 s on 16 vCPUs (AMD EPYC).", "RPBE relaxation of whole layers, with the search for lower states, in the DFT code, 4 runs (9 to 11 atoms): 133 to 219 s each on 8 vCPUs (AMD EPYC).", "RPBE relaxation of whole layers from a shifted start, with no symmetry, in the DFT code, 4 runs (9 to 11 atoms): 52 to 128 s each on 8 vCPUs (AMD EPYC).", "r²SCAN+rVV10 single point of a clean slab, with the search for lower states, in the DFT code (8 atoms): 125 s on 16 vCPUs (AMD EPYC).", "r²SCAN+rVV10 states of a free atom in the DFT code (1 atoms): 41 s on 8 vCPUs (AMD EPYC).", "PBEsol single point of a clean slab, with the search for lower states, in the DFT code (8 atoms): 41 s on 16 vCPUs (AMD EPYC).", "PBEsol states of a free atom in the DFT code (1 atoms): 10 s on 8 vCPUs (AMD EPYC).", "rev-vdW-DF2 single point of a clean slab, with the search for lower states, in the DFT code (8 atoms): 41 s on 16 vCPUs (AMD EPYC).", "rev-vdW-DF2 states of a free atom in the DFT code (1 atoms): 17 s on 8 vCPUs (AMD EPYC).", "RPBE single point of a clean slab, with the search for lower states, in the DFT code (8 atoms): 38 s on 16 vCPUs (AMD EPYC).", "RPBE states of a free atom in the DFT code (1 atoms): 9 s on 8 vCPUs (AMD EPYC)."]}